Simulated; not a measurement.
{"property": "local vibrational modes of a defect", "host": "silicon", "formula": "Si", "defect": "Zn on a site of Si paired with an interstitial F", "symbol": "Zn_Si–F_i", "charge": "-1", "space_group_of_the_host": "Fd-3m", "series": ["Local modes of an interstitial F paired with another defect, in silicon", "Local modes of Zn_Si–F_i in silicon, by charge", "Local modes of Zn_Si–F_i(-1) across hosts"], "method": "Every value is calculated by DFT, and not measured, in the plane-wave PAW program VASP 6.6.1, and is in the meta-GGA r²SCAN unless it's under another method's name. The cell has 216 sites, on the lattice of r²SCAN in our DFT code, with one mean-value k-point, a cutoff of 500 eV and the PAW files F_GW_new, Si and Zn_GW. Its charge has a uniform background, and its forces no correction for that. Each run began with a rough one in PBEsol, from neutral atoms, whose mismatch in charge can set off a BRMIX warning there. The form and spin that it starts from were the lowest at this charge in HSE06, in a search of many sites, shapes and spins in our DFT code, on an earlier build, in which this charge is stable for some Fermi levels. That leaves out states whose carrier spreads into the host's bands. Such a search misses a lower form in about 4% of cases. r²SCAN relaxed that start, and moved the light atom (F#1) by ±0.02 Å along three axes. The other force constants began as the perfect supercell's in r²SCAN, with guessed springs for new bonds. Those that a local mode needs were then calculated, by further moves along it, until at least 95% of it lay along calculated moves. That analysis is by our own code. To compare methods, r²SCAN, the screened hybrid HSE06 and the GGAs PBEsol and RPBE were each set to relax the defect in a cell of 64 sites with one k-point, and to move it there along the highest of those modes, up to three (only the highest of a degenerate set), allowing for a small change in their shape. All keep that one lattice. Each method's own would change its values. There is no dispersion term, spin–orbit coupling, temperature or zero-point expansion of the lattice.", "lab_check": "For modes of heavier atoms, r²SCAN passed a check against 45 measured lines in semiconductors, with none in an oxide. It found no mode for one. Its harmonic values of the rest were 2.0% off on average and 9% at worst, and its changes between defects in one host were 8% off, with the right sign in 269 of the 270 that were over 3%. HSE06 was about 2% off, and PBEsol and RPBE 3 to 4% too low. Over both H and heavier atoms, 45 isotope shifts were 4.6% off. Most of the measured lines were read in abstracts, reviews and tables, and no mode in a gap of the host's bands was among them.", "known_error": "In four defects in silicon, a 2×2×2 k-mesh changed the local modes in this cell by at most 1.3%. But it changed the two of H beside Pt by 6% and 25%, and H beside Ag didn't converge on it, so a defect with a deep level and a soft bond can be much further off. Harder PAW files at 950 eV changed 115 defects' modes by 0.5% on average and 7% at most. Moving every atom changed three defects' by at most 0.2%. A mode near a band's edge can count as local in one cell and not in another, and one can be missed if it's weakly localised, above all in a gap, or if it lies mostly on a displaced neighbour. Under 1,000 cm⁻¹ HSE06's values, which come from its forces, are now and then rough. ", "definitions": "A local mode here lies outside the perfect crystal's phonon bands (over 1% above their top, or in a gap and 2.5% clear of them), and has at least 30% of its kinetic energy on the light atoms and their neighbours. The defect's other atoms may have modes of their own, which are given apart, and only where they were calculated and lie over 2% above the bands. The point group is that of the atoms within about 3 Å of the defect, to 0.05 Å. Modes that it makes degenerate are given as one, at their mean, since the cell's shape and its k-points can split them, and can lower the point group too. Wavenumbers are harmonic unless they're called anharmonic, and are for each element's commonest isotope. Whether a mode shows in infrared absorption or Raman scattering isn't calculated. A light atom's force constants and own wavenumbers are with every other atom held, along its three principal axes, and aren't lines of a spectrum. Its quartiles are those of the wavenumbers among which its kinetic energy along that axis is shared once all atoms move. Inside the host's bands these are rough, since they rest mostly on the perfect crystal's force constants, and are no sharp lines. A small v is a vacancy.", "structure_in_r²SCAN": {"shape": "One Zn lies 0.79 Å from a 4-fold site of Si, with 1 F at 2.06 Å and 3 Si at 2.31 to 2.33 Å. One F lies between the sites, with 1 Si at 1.63 Å and 1 Zn at 2.06 Å. Those two atoms are 2.06 Å apart.", "point_group": "C1", "atoms_Å": {"F#1": "0.000 0.000 0.000", "Si#2": "0.962 -1.094 -0.721", "Zn#3": "-1.130 0.970 1.419"}, "largest_force_left_eV/Å": 0.009}, "electrons_in_r²SCAN": {"net_spin_μB": 0, "least_gap_within_one_spin_at_the_k_point_eV": 0.84, "energies_of_other_net_spins_above_it_unrelaxed_with_64_sites_and_one_k_point_eV": {"2 μB": 0.96}}, "top_of_the_host's_phonon_bands_in_r²SCAN": "519 cm⁻¹, from the force constants of a perfect cell of 216 sites.", "local_modes": [{"r²SCAN_wavenumber_cm⁻¹": 808, "degeneracy": 1, "lies": "56% above the host's phonon bands", "motion": "It mainly stretches Si#2–F#1.", "shares_of_its_kinetic_energy": {"F#1": 0.65, "Si#2": 0.34}, "moves_for_a_longest_of_1": {"F#1": "-0.59 0.64 0.49", "Si#2": "0.35 -0.40 -0.26"}, "changes_of_bonds_with_those_moves": {"F#1–Si#2": 1.6, "F#1–Zn#3": -0.98}, "direction_of_F#1's_move": "6° from a ⟨111⟩ direction", "isotopes_in_r²SCAN": [{"change": "³⁰Si in place of ²⁸Si at Si#2", "wavenumber_cm⁻¹": 799, "shift_cm⁻¹": -9.2}], "by_method_with_64_sites_and_one_k_point_cm⁻¹": {"r²SCAN": 785, "HSE06": 793, "PBEsol": 720, "RPBE": 726}, "methods'_range_as_%_of_their_mean": 9.8}], "light_atoms_in_r²SCAN": [{"atom": "F#1", "neighbours_Å": {"Si#2": 1.626, "Zn#3": 2.057}, "angle_between_them_°": 162, "principal_axes": [{"axis": "-0.59 0.63 0.51", "force_constant_eV/Å²": 31.8, "own_wavenumber_cm⁻¹": 675, "quartiles_cm⁻¹": [320, 810, 810]}, {"axis": "0.04 -0.61 0.79", "force_constant_eV/Å²": 1.23, "own_wavenumber_cm⁻¹": 133, "quartiles_cm⁻¹": [50, 50, 160]}, {"axis": "0.81 0.49 0.33", "force_constant_eV/Å²": 0.64, "own_wavenumber_cm⁻¹": 96, "quartiles_cm⁻¹": [0, 0, 0]}]}], "bonds_by_method_with_64_sites_and_one_k_point_Å": {"F#1–Si#2": {"r²SCAN": 1.635, "HSE06": 1.631, "PBEsol": 1.66, "RPBE": 1.661}}, "host_crystal": {"primitive_cell_Å": ["0.0000 2.7221 -2.7221", "-2.7221 -2.7221 0.0000", "0.0000 2.7221 2.7221"], "supercell_matrices": {"216 sites": [[-3, -6, -3], [-3, 0, 3], [-3, 0, -3]], "64 sites": [[-2, -4, -2], [-2, 0, 2], [-2, 0, -2]]}}, "run_times": ["r²SCAN relaxation, force constants and local modes, in VASP, in the main cell (217 atoms): 5,134 s on 32 vCPUs (AMD EPYC).", "r²SCAN relaxation and displacements, in VASP, in the small cell (65 atoms): 584 s on 16 vCPUs (AMD EPYC).", "HSE06 relaxation and displacements, in VASP, in the small cell (65 atoms): 398 s on 16 vCPUs (AMD EPYC).", "PBEsol relaxation and displacements, in VASP, in the small cell (65 atoms): 233 s on 16 vCPUs (Intel Xeon).", "RPBE relaxation and displacements, in VASP, in the small cell (65 atoms): 291 s on 16 vCPUs (AMD EPYC).", "r²SCAN single point at another spin, in VASP, in the small cell (65 atoms): 78 s on 16 vCPUs (AMD EPYC)."]}